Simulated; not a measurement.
{"material": "I4₁md NbAs(101) on P6₃/mmc MoTe₂(0001)", "family": "metals on semiconductors and insulators", "design": {"substrate": "MoTe2", "film": "NbAs", "fit": 1}, "method": "One abrupt interface between two stoichiometric slabs in vacuum, at 0 K, with the film strained to the substrate. Indices are on the axes of each space group's standard setting. Each crystal was relaxed beforehand in r²SCAN+rVV10 in VASP. The learned potential PET-MAD ranked its faces and endings, and with D3 chose the arrangement, and but for magnetic metals and some other magnets set the film's thinning and inner displacements and each slab's far face, which DFT holds as they are. r²SCAN+rVV10 in our DFT code (PAW, 480 eV, dipole correction) relaxed up to 6 Å on each side of the interface, and the same atoms of each slab alone, for up to three pairs of endings. The values are those of the pair with the highest work of separation less the cost of its two cuts, which is the potential's less what the bare slabs gain in DFT. Band edges are those of the unstrained bulk crystals in HSE06, plus any spin–orbit shift from r²SCAN in VASP, lined up by the atoms' potentials in each slab's middle, and followed to the interface along any field there.", "check_against_measurements": {"summary": "The barriers were compared with published measurements on 249 pairs, whatever face was measured and with a pair's two barriers related by its measured gap, and were 0.45 eV off for electrons and 0.53 for holes (root mean square), with the largest misses on wide gaps. Their differences between two substrates under one metal beat predicting none, though for electrons only narrowly without the gaps of over 5 eV, but those between two metals on one substrate didn't: they were 0.44 eV off against 0.38, though 70% of those measured at 0.2 eV or more had the right sign. The works were compared with those of 62 pairs, mostly from liquid drops on ceramics or glass and then raised by 28% (the median by which the solid metals' calculated surface energies exceed their liquids' measured surface tensions), and were 0.76 J/m² too high on average, most of all on nitrides, SiC and diamond, and their differences were worse than predicting none (1.04 against 0.54 J/m²). The dipole is unchecked. Where two metals' barriers were calculated to differ by 0.65 eV or more, the measured difference was typically a third of that, so a ranking of metals is the calculation's, and may not hold in real contacts. The 25 electron barriers that were calculated at 0.6 eV or less, with 1.5 eV or more for holes, were 0.5 eV too low on average. About a fifth of the library was added after this comparison: most of its magnets, ordered alloys and semimetals, every crystal of over 24 atoms, and those with Pr, Nd or a noble gas. Eleven electron barriers with those metals, seven of them Cr's, were then 0.77 eV off, or 0.43 without Cr on BN, which was 2.2 eV too low. Three more were stopped unfinished.", "properties": {"electron barrier": {"bar": "missed, with an error in a change of substrate of 0.63 eV, against a bar of 0.40 and 1.31 for predicting no change", "least_change_taken_as_resolved": "0.65 eV"}, "hole barrier": {"bar": "missed, with an error in a change of substrate of 0.80 eV, against a bar of 0.40 and 1.71 for predicting no change", "least_change_taken_as_resolved": "0.8 eV"}}, "failed": {"a barrier's change between two metals on one substrate": "an error of 0.44 eV, against a bar of 0.40 and 0.38 for predicting no change", "work of separation": "an error in a change of 1.04 J/m², against a bar of 0.45 and 0.54 for predicting no change"}}, "known_limit": "Against measurements of liquid metals on crystals with a gap, this method's works of separation did worse than predicting no change. They are those of ideal, clean faces, and can be many times the measured ones, above all on diamond, SiC and nitrides.", "warnings": ["Nothing tests how far the two crystals would react in time, or whether this interface could be grown. Other faces, endings or oxygen contents can give very different values."], "substrate": {"formula": "MoTe2", "space_group": "P6_3/mmc", "lattice_lengths_A": [3.546, 3.546, 14.239], "face": "(0001)", "cells_in_the_ending": 1, "outer_planes_before_relaxing": "Te, Mo at 1.8 Å", "on_the_relaxed_bare_face": "each element's outermost atom lies at a depth of 0.0 Å for Te and 1.8 Å for Mo", "hse06_gap_eV": 1.21, "r2scan_rvv10_gap_without_spin_orbit_coupling_eV": 0.9, "spin_orbit_coupling_included": true, "bare_ionisation_energy_eV": 5.14, "bare_electron_affinity_eV": 3.93}, "film": {"formula": "NbAs", "space_group": "I4_1md", "lattice_lengths_A": [3.454, 3.454, 11.718], "face": "(101)", "cells_in_the_ending": 1, "outer_planes_before_relaxing": "As, Nb at 0.6 Å, Nb at 1.4 Å, As at 2.5 Å", "on_the_relaxed_bare_face": "each element's outermost atom lies at a depth of 0.0 Å for As and 0.6 Å for Nb", "note": "The lattice lengths are the unstrained crystal's, and the bare levels the strained film's.", "bare_work_function_eV": 4.48}, "fit": "2 cells of NbAs(101) on 4 of MoTe₂(0001), with [010] along [11-20], in 43.6 Å² and 80 atoms; the film is strained by +2.7% and +0.5% in the plane and −1.3% along its normal", "values": {"electron_barrier_eV": 0.3, "hole_barrier_eV": 0.91, "work_of_separation_J_per_m2": 0.62, "shortest_distance_across_A": 3.03, "interface_dipole_eV": 0.25}, "standard_errors": {}, "definitions": {"electron_barrier_eV": "The substrate's conduction edge less the Fermi level.", "hole_barrier_eV": "The Fermi level less the substrate's valence edge.", "work_of_separation_J_per_m2": "The energy to part the interface into two relaxed slabs, with the film still strained.", "shortest_distance_across_A": "The shortest distance between an atom of the substrate and one of the film.", "interface_dipole_eV": "How far joining raises the film's levels against the substrate's, from where a common vacuum level puts them."}, "search": ["the learned potential PET-MAD, with D3's dispersion, relaxed 32 placings of 2 pairs of endings, and has a work of separation of 0.75 J/m² for this one", "MoTe₂ ends, before relaxing and in one cell of its face, in Te, Mo at 1.8 Å", "NbAs ends, before relaxing and in one cell of its face, in As, Nb at 0.6 Å, Nb at 1.4 Å, As at 2.5 Å"], "other_endings": ["in the same DFT with NbAs ending in As, As at 0.8 Å, Nb at 1.4 Å, Nb at 2.2 Å, which ranks 0.35 J/m² behind: electron barrier 0.80 eV, hole barrier 0.41 eV, dipole +0.60 eV and work of separation 0.45 J/m², with a bare work function of 5.33 eV for NbAs and As–Te nearest across (its joined cell's furthest atom, of Mo, moved 0.12 Å)"], "bonding": "shortest distance across 3.03 Å (Nb–Te, the film's atom first); contacts within 1.17 times their covalent radii and 0.7 Å of both atoms' shortest: Nb–Te 4.6 per nm² at 3.03 Å", "structure": {"cell_A": [[3.546, 0.0, 0.0], [0.0, 12.283, 0.0], [0.0, 0.0, 53.76]], "symbols": "Te Mo Te Te Mo Te Te Mo Te Te Mo Te Te Mo Te Te Mo Te Te Mo Te Te Mo Te Te Mo Te Te Mo Te Te Mo Te Te Mo Te Te Mo Te Te Mo Te Te Mo Te Te Mo Te As Nb Nb As As Nb Nb As As Nb Nb As As Nb Nb As As Nb Nb As As Nb Nb As As Nb Nb As As Nb Nb As", "substrate_atoms": 48, "positions_from_the_learned_potential_A": [[1.77, 1.02, 7.11], [3.54, 2.05, 8.9], [1.77, 1.02, 10.7], [0.0, 2.05, 14.17], [1.77, 1.02, 15.97], [0.0, 2.05, 17.76], [1.77, 1.02, 21.29], [0.0, 2.05, 23.09], [1.77, 1.02, 24.88], [3.49, 2.03, 28.35], [1.71, 1.08, 30.19], [3.43, 2.1, 32.04], [3.54, 4.09, 7.11], [1.77, 5.12, 8.9], [3.54, 4.09, 10.7], [1.77, 5.12, 14.17], [3.55, 4.09, 15.97], [1.77, 5.12, 17.76], [3.55, 4.09, 21.29], [1.77, 5.12, 23.09], [3.55, 4.09, 24.88], [1.75, 5.15, 28.38], [3.49, 4.05, 30.13], [1.73, 5.1, 31.87], [1.77, 7.17, 7.11], [3.54, 8.19, 8.9], [1.77, 7.16, 10.7], [0.0, 8.19, 14.17], [1.77, 7.17, 15.97], [0.0, 8.19, 17.76], [1.77, 7.17, 21.29], [0.0, 8.19, 23.09], [1.77, 7.17, 24.88], [0.14, 8.18, 28.35], [1.91, 7.22, 30.19], [0.19, 8.23, 32.04], [3.54, 10.24, 7.11], [1.77, 11.26, 8.9], [3.54, 10.24, 10.7], [1.77, 11.26, 14.17], [3.55, 10.24, 15.97], [1.77, 11.26, 17.76], [3.55, 10.24, 21.29], [1.77, 11.26, 23.09], [3.55, 10.24, 24.88], [1.88, 11.29, 28.39], [0.14, 10.19, 30.14], [1.9, 11.25, 31.87], [2.67, 5.68, 46.65], [2.68, 7.84, 45.4], [0.91, 5.19, 44.73], [0.91, 9.38, 44.23], [2.68, 6.53, 43.28], [2.68, 8.96, 42.27], [0.91, 6.09, 41.42], [0.91, 10.35, 40.89], [2.68, 7.52, 40.06], [2.69, 9.93, 39.0], [0.89, 7.07, 38.16], [2.67, 5.18, 37.66], [2.64, 8.51, 36.78], [0.89, 4.79, 35.77], [0.83, 8.03, 34.92], [2.65, 6.2, 34.54], [0.89, 11.82, 46.65], [0.91, 1.7, 45.4], [2.68, 11.33, 44.73], [2.68, 3.24, 44.23], [0.9, 0.39, 43.28], [0.91, 2.81, 42.27], [2.68, 12.23, 41.42], [2.68, 4.2, 40.89], [0.91, 1.38, 40.06], [0.91, 3.79, 39.0], [2.7, 0.93, 38.16], [0.92, 11.32, 37.66], [0.95, 2.37, 36.78], [2.71, 10.93, 35.76], [2.76, 1.9, 34.93], [0.94, 0.07, 34.55]], "relaxed_positions_A": [[1.77, 1.02, 7.11], [3.54, 2.05, 8.9], [1.77, 1.02, 10.7], [0.0, 2.05, 14.17], [1.77, 1.02, 15.97], [0.0, 2.05, 17.76], [1.77, 1.02, 21.29], [0.0, 2.05, 23.09], [1.77, 1.02, 24.88], [3.48, 2.06, 28.35], [1.7, 1.07, 30.16], [3.43, 2.11, 32.0], [3.54, 4.09, 7.11], [1.77, 5.12, 8.9], [3.54, 4.09, 10.7], [1.77, 5.12, 14.17], [3.55, 4.09, 15.97], [1.77, 5.12, 17.76], [3.55, 4.09, 21.29], [1.77, 5.12, 23.09], [3.55, 4.09, 24.88], [1.76, 5.17, 28.34], [3.51, 4.1, 30.11], [1.76, 5.13, 31.87], [1.77, 7.17, 7.11], [3.54, 8.19, 8.9], [1.77, 7.16, 10.7], [0.0, 8.19, 14.17], [1.77, 7.17, 15.97], [0.0, 8.19, 17.76], [1.77, 7.17, 21.29], [0.0, 8.19, 23.09], [1.77, 7.17, 24.88], [0.1, 8.2, 28.35], [1.88, 7.21, 30.16], [0.15, 8.25, 32.01], [3.54, 10.24, 7.11], [1.77, 11.26, 8.9], [3.54, 10.24, 10.7], [1.77, 11.26, 14.17], [3.55, 10.24, 15.97], [1.77, 11.26, 17.76], [3.55, 10.24, 21.29], [1.77, 11.26, 23.09], [3.55, 10.24, 24.88], [1.83, 11.31, 28.34], [0.08, 10.25, 30.11], [1.83, 11.27, 31.87], [2.67, 5.66, 46.71], [2.69, 7.82, 45.46], [0.91, 5.17, 44.79], [0.91, 9.36, 44.29], [2.68, 6.52, 43.35], [2.69, 8.94, 42.33], [0.91, 6.08, 41.48], [0.91, 10.33, 40.96], [2.68, 7.51, 40.12], [2.69, 9.89, 39.05], [0.89, 7.07, 38.21], [2.66, 5.18, 37.74], [2.63, 8.49, 36.81], [0.86, 4.78, 35.85], [0.79, 8.01, 34.96], [2.64, 6.16, 34.61], [0.9, 11.8, 46.71], [0.91, 1.68, 45.46], [2.68, 11.32, 44.79], [2.69, 3.22, 44.29], [0.91, 0.38, 43.35], [0.91, 2.8, 42.33], [2.68, 12.22, 41.48], [2.68, 4.19, 40.96], [0.91, 1.36, 40.12], [0.9, 3.75, 39.05], [2.71, 0.93, 38.21], [0.93, 11.32, 37.74], [0.97, 2.35, 36.81], [2.73, 10.92, 35.85], [2.8, 1.87, 34.96], [0.96, 0.02, 34.61]], "largest_force_eV_per_A": 0.068}, "run_times": ["structure search with the learned potential PET-MAD and D3 (80 atoms): 118 s on 16 vCPUs (AMD EPYC).", "r²SCAN+rVV10 potentials and edges of a bulk crystal in our DFT code (6 atoms): 4 s on 16 vCPUs (AMD EPYC).", "HSE06 band edges of a bulk crystal in our DFT code (6 atoms): 31 s on 16 vCPUs (Intel Xeon).", "r²SCAN+rVV10 relaxation of a slab in our DFT code, 5 runs (32 to 80 atoms): 50 to 588 s each on 16 vCPUs (AMD EPYC, Intel Xeon).", "r²SCAN+rVV10 single point of a slab in our DFT code, 5 runs (32 to 80 atoms): 71 to 714 s each on 16 vCPUs (Intel Xeon)."]}